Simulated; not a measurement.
{"property": "local vibrational modes of a defect", "host": "monoclinic ZrO₂", "formula": "ZrO2", "defect": "Ti on a site of Zr paired with an interstitial O", "symbol": "Ti_Zr–O_i", "charge": "+2", "space_group_of_the_host": "P2_1/c", "series": ["Local modes of an interstitial O paired with another defect, in monoclinic ZrO₂", "Local modes of Ti_Zr–O_i in monoclinic ZrO₂, by charge", "Local modes of Ti_Zr–O_i(+2) across hosts"], "method": "Every value is calculated by DFT, and not measured, in the plane-wave PAW program VASP 6.6.1, and is in the meta-GGA r²SCAN unless it's under another method's name. The cell has 72 sites, on the lattice of r²SCAN in our DFT code, with one mean-value k-point, a cutoff of 500 eV and the PAW files O_GW_new, Ti_sv_GW and Zr_sv_GW. Its charge has a uniform background, and its forces no correction for that. Each run began with a rough one in PBEsol, from neutral atoms, whose mismatch in charge can set off a BRMIX warning there. The form and spin that it starts from were the lowest at this charge in HSE06, in a search of many sites, shapes and spins in our DFT code, on an earlier build, in which this charge is stable for some Fermi levels. That leaves out states whose carrier spreads into the host's bands. Such a search misses a lower form in about 4% of cases. r²SCAN relaxed that start, and moved the light atom (O#1) by ±0.02 Å along three axes. The other force constants began as the perfect supercell's in r²SCAN, with guessed springs for new bonds. Those that a local mode needs were then calculated, by further moves along it, until at least 95% of it lay along calculated moves. That analysis is by our own code. To compare methods, the screened hybrid HSE06 and the GGAs PBEsol and RPBE were each set to relax the defect in that cell, and to move it there along the highest of those modes, up to three (only the highest of a degenerate set), allowing for a small change in their shape. All keep that one lattice. Each method's own would change its values. There is no dispersion term, spin–orbit coupling, temperature or zero-point expansion of the lattice.", "lab_check": "For modes of heavier atoms, r²SCAN passed a check against 45 measured lines in semiconductors, with none in an oxide. It found no mode for one. Its harmonic values of the rest were 2.0% off on average and 9% at worst, and its changes between defects in one host were 8% off, with the right sign in 269 of the 270 that were over 3%. HSE06 was about 2% off, and PBEsol and RPBE 3 to 4% too low. Over both H and heavier atoms, 45 isotope shifts were 4.6% off. Most of the measured lines were read in abstracts, reviews and tables, and no mode in a gap of the host's bands was among them.", "known_error": "In 95 defects in oxides, nitrides and other crystals with wide gaps, a cell of about twice this size changed local modes by 0.5% on average and 2.6% at most, but for one that relaxed otherwise. A 2×2×2 k-mesh changed those of about 120 defects by 0.2% on average and 3% at most. Harder PAW files at 950 eV changed 115 defects' modes by 0.5% on average and 7% at most. Moving every atom changed three defects' by at most 0.2%. A mode near a band's edge can count as local in one cell and not in another, and one can be missed if it's weakly localised, above all in a gap, or if it lies mostly on a displaced neighbour. Under 1,000 cm⁻¹ HSE06's values, which come from its forces, are now and then rough. ", "definitions": "A local mode here lies outside the perfect crystal's phonon bands (over 1% above their top, or in a gap and 2.5% clear of them), and has at least 30% of its kinetic energy on the light atoms and their neighbours. The defect's other atoms may have modes of their own, which are given apart, and only where they were calculated and lie over 2% above the bands. The point group is that of the atoms within about 3 Å of the defect, to 0.05 Å. Modes that it makes degenerate are given as one, at their mean, since the cell's shape and its k-points can split them, and can lower the point group too. Wavenumbers are harmonic unless they're called anharmonic, and are for each element's commonest isotope. Whether a mode shows in infrared absorption or Raman scattering isn't calculated. A light atom's force constants and own wavenumbers are with every other atom held, along its three principal axes, and aren't lines of a spectrum. Its quartiles are those of the wavenumbers among which its kinetic energy along that axis is shared once all atoms move. Inside the host's bands these are rough, since they rest mostly on the perfect crystal's force constants, and are no sharp lines. A small v is a vacancy.", "structure_in_r²SCAN": {"shape": "One O lies between the sites, with 2 O at 1.45 to 1.48 Å, 1 Ti at 2.19 Å and 1 Zr at 2.72 Å. One Ti lies 0.34 Å from a 7-fold site of Zr, with 8 O at 1.92 to 2.23 Å. Those two atoms are 2.19 Å apart.", "point_group": "C1", "atoms_Å": {"O#1": "0.000 0.000 0.000", "O#2": "0.297 -1.353 -0.440", "O#3": "-0.036 0.916 -1.157", "Ti#4": "1.883 0.062 -1.119", "Zr#5": "-1.770 0.421 2.026"}, "largest_force_left_eV/Å": 0.007}, "electrons_in_r²SCAN": {"net_spin_μB": 0, "least_gap_within_one_spin_at_the_k_point_eV": 3.06, "energies_of_other_net_spins_above_it_unrelaxed_eV": {"2 μB": 3.07}}, "top_of_the_host's_phonon_bands_in_r²SCAN": "806 cm⁻¹, from the force constants of a perfect cell of 144 sites. Those lack the long-range field of the longest longitudinal optical waves, which may lie higher, or in a gap. Without that field a gap among the optical bands can also close, and a mode in it then isn't listed.", "local_modes": [{"r²SCAN_wavenumber_cm⁻¹": 859, "degeneracy": 1, "lies": "7% above the host's phonon bands", "shares_of_its_kinetic_energy": {"O#1": 0.49, "O#2": 0.28, "O#3": 0.2}, "moves_for_a_longest_of_1": {"O#1": "-0.12 0.41 0.90", "O#2": "0.01 -0.64 -0.40", "O#3": "-0.03 0.12 -0.62"}, "changes_of_bonds_with_those_moves": {"O#1–O#2": 1.4, "O#1–O#3": 1.01, "O#1–Ti#4": 0.59, "O#1–Zr#5": -0.82}, "isotopes_in_r²SCAN": [{"change": "¹⁸O in place of ¹⁶O at O#1", "wavenumber_cm⁻¹": 835, "shift_cm⁻¹": -23.5}], "by_method_cm⁻¹": {"r²SCAN": 859, "HSE06": 957, "PBEsol": 841, "RPBE": 812}, "methods'_range_as_%_of_their_mean": 16.7}], "light_atoms_in_r²SCAN": [{"atom": "O#1", "neighbours_Å": {"O#2": 1.454, "O#3": 1.476, "Ti#4": 2.191, "Zr#5": 2.723}, "principal_axes": [{"axis": "-0.11 0.35 0.93", "force_constant_eV/Å²": 24.4, "own_wavenumber_cm⁻¹": 644, "quartiles_cm⁻¹": [280, 740, 860]}, {"axis": "-0.01 0.93 -0.36", "force_constant_eV/Å²": 15.5, "own_wavenumber_cm⁻¹": 513, "quartiles_cm⁻¹": [370, 490, 640]}, {"axis": "0.99 0.04 0.10", "force_constant_eV/Å²": 4.81, "own_wavenumber_cm⁻¹": 286, "quartiles_cm⁻¹": [230, 260, 300]}]}], "bonds_by_method_Å": {"mean from O#1 to O#2 and O#3": {"r²SCAN": 1.465, "HSE06": 1.428, "PBEsol": 1.466, "RPBE": 1.484}}, "host_crystal": {"primitive_cell_Å": ["5.1534 0.0000 -0.0098", "0.0000 5.2249 0.0000", "-0.8617 0.0000 5.2606"], "supercell_matrices": {"72 sites": [[-1, 1, 1], [-1, -1, 1], [1, 0, 2]]}}, "run_times": ["r²SCAN relaxation, force constants and local modes, in VASP, in the small cell (73 atoms): 1,956 s on 16 vCPUs (Intel Xeon).", "HSE06 relaxation and displacements, in VASP, in the small cell (73 atoms): 2,857 s on 32 vCPUs (AMD EPYC).", "PBEsol relaxation and displacements, in VASP, in the small cell (73 atoms): 376 s on 16 vCPUs (AMD EPYC).", "RPBE relaxation and displacements, in VASP, in the small cell (73 atoms): 577 s on 16 vCPUs (AMD EPYC).", "r²SCAN single point at another spin, in VASP, in the small cell (73 atoms): 266 s on 16 vCPUs (Intel Xeon)."]}